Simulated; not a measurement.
{"formula": "Fr3Ca2I2Cl5", "space_group": "I4/mmm", "property": "effective masses", "method": {"name": "r²SCAN+rVV10 without spin–orbit coupling or phonons, as the bare bands' conductivity masses, averaged over each edge's carriers at 300 K", "program": "The DFT code and BoltzTraP2 26.3.1", "known_error": "In our tests against HSE06 with spin–orbit coupling, r²SCAN's mean masses were 8% off for the electrons of 12 semiconductors and 13% off for the holes of nine, which were mostly too light."}, "notes": ["A carrier's mass is the harmonic mean over directions.", "The distance to the next band is the least at one k-point, among the states within 0.1 eV of the edge.", "Spin–orbit coupling on its heavy atoms can change the masses markedly.", "Spin–orbit coupling splits a degenerate valence top, and can make the holes' density-of-states mass lighter.", "Values are capped at 50 mₑ. A heavier mass is only rough, and the interpolation's noise can make it far too light.", "The remaining notes are on the crystal's structure and ground state.", "Nearly all the compounds of Fr from which the hull is built are copies of like elements' compounds, so a missing competing phase is likelier than usual.", "The gap of a halide in r²SCAN+rVV10 is typically 25 to 35% too narrow, by our tests.", "With spin–orbit coupling a gap in r²SCAN+rVV10 is usually too narrow, so it needn't be nearer the real one than the gap without."], "values": {"electron_mass_mₑ": 0.34, "electron_masses_by_direction_mₑ": {"in the ab plane": 0.34, "along c": 0.36}, "electron_density_of_states_mass_mₑ": 0.34, "effective_density_of_conduction_states_at_300_K_per_cm3": 4.9e+18, "conduction_bottom_at": "Γ", "distance_to_the_next_conduction_band_eV": 0.04, "hole_mass_mₑ": 2.1, "hole_masses_by_direction_mₑ": {"in the ab plane": 1.4, "along c": "over 50"}, "hole_density_of_states_mass_mₑ": 11, "effective_density_of_valence_states_at_300_K_per_cm3": 8.9e+20, "valence_top_at": "Γ", "distance_to_the_next_valence_band_eV": 0.0}, "structure": {"cell": {"a": 5.446, "c": 29.773}, "sites": [["Fr", "2a", 0, 0, 0], ["Fr", "4e", 0, 0, 0.1736], ["Ca", "4e", 0, 0, 0.4095], ["I", "4e", 0, 0, 0.3046], ["Cl", "2b", 0, 0, 0.5], ["Cl", "8g", 0, 0.5, 0.0883]], "relaxed_in": "r²SCAN+rVV10", "starting_structure": "a guess, made by putting other elements into another crystal's structure, with its cell estimated from like compounds, by learned potentials and a fit to DFT's volumes"}, "ground_state": {"method": "r²SCAN+rVV10", "program": "dft", "energy_above_hull_meV_per_atom": 0, "magnetic_order": "none"}, "notes_on_the_results": {"notes": ["Holes, whose edge lies at Γ: 1.37 mₑ in the ab plane and 640 along c, with a harmonic mean of 2.06. Their density-of-states mass, with all bands and valleys, is 10.8 mₑ. Two bands meet at the edge, to within 5 meV."]}, "run_times": {"this_property": ["r²SCAN+rVV10 single point with band energies (12 atoms, 25 k-points, bands at 21 k-points): 58 s on 4 vCPUs (Intel Xeon).", "r²SCAN+rVV10 single point with band energies, 5 runs (12 atoms, 25 k-points): from 20 s (bands at 171 k-points) to 87 s (bands at 320 k-points) on 16 vCPUs, summing to 5.1 min.", "BoltzTraP2, band interpolation and Boltzmann transport (12 atoms, 11 bands, 523 irreducible k-points): 13 s on 4 vCPUs (AMD EPYC).", "Together these used 87 vCPU-minutes."]}}